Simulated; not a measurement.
{"formula": "K2GaSbBr6", "space_group": "R3", "property": "band gap", "method": {"name": "HSE06, without phonons or spin–orbit coupling, but for the values that name the coupling", "program": "dft", "known_error": "In our tests on 31 oxides and halides of Zn, Cd, Ga, In, Ge, Sn or Sb, HSE06's gap was nearly always narrower than the measured one, by 0.55 eV on average."}, "notes": ["The change that spin–orbit coupling makes to the gap is from HSE06 made self-consistent with it."], "caution": "The crystal's structure or ground state is in some doubt; see the notes after the results.", "values": {"band_gap_eV": 1.36, "gap_type": "direct", "valence_top_at": "Γ", "conduction_bottom_at": "Γ", "least_direct_gap_eV": 1.36, "band_gap_with_spin_orbit_eV": 1.06, "gap_type_with_spin_orbit": "indirect, but nearly direct", "least_direct_gap_with_spin_orbit_eV": 1.07}, "structure": {"cell": {"a": 7.862, "c": 19.407}, "sites": [["K", "3a", 0, 0, 0], ["K", "3a", 0, 0, 0.493], ["Ga", "3a", 0, 0, 0.2165], ["Sb", "3a", 0, 0, 0.7132], ["Br", "9b", 0.0044, 0.4127, 0.4594], ["Br", "9b", 0.0828, 0.7304, 0.2939]], "relaxed_in": "r²SCAN+rVV10", "starting_structure": "a guess, made by putting other elements into a known structure and scaling its cell"}, "ground_state": {"method": "r²SCAN+rVV10", "program": "dft", "energy_above_hull_meV_per_atom": 146, "band_gap_eV": 1.07, "band_gap_with_spin_orbit_eV": 0.79, "magnetic_order": "none"}, "notes_on_the_results": {"notes": ["The remaining notes are on the crystal's structure and ground state.", "The crystal's relaxation moved far from the starting structure."]}, "run_times": {"this_property": ["HSE06 single point with band energies, 2 runs (10 atoms, bands at 1 k-point): 13 s (16 k-points) and 30 s (50 k-points) on 16 vCPUs (Intel Xeon).", "HSE06+SOC single point with band energies (10 atoms, 16 k-points, bands at 1 k-point): 99 s on 16 vCPUs (Intel Xeon).", "Together these used 38 vCPU-minutes."]}}